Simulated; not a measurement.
{"formula": "Ti2Mn2Sn", "space_group": "Cmmm", "property": "magnetocrystalline anisotropy and orbital moments", "method": {"name": "r²SCAN with spin–orbit coupling, in the projected form, by second variation, summed by tetrahedra", "program": "dft", "known_error": "On 20 ferromagnetic metals in our tests, given their measured structures and orders, it had the measured easy direction for 16 and the anisotropy constant within a factor of two for 10, but another order can reverse its sign. r²SCAN has no unique form for spins that can tilt. On 60 random magnets with small cells, in the DFT code but with smearing, older PAW data and coarser k-meshes, the spin–orbit part in its multicollinear form, which we trust less, differed from the projected form's by a median of 21%, and had the other sign for 6. In the projected form, second variation came within 10% of self-consistent runs for 56 of the 58 of those that had both."}, "notes": ["These values belong to the calculated collinear order, which may well not be the real one, and another order would have others.", "The anisotropy field is 2K/M, the magnetic hardness is √(K/μ₀M²), and the bound on the energy product is for a coercivity as large as that field.", "The anisotropy is for 0 K, and includes the dipolar energy. We haven't tested the orbital moments against measurements.", "The remaining notes are on the crystal's structure and ground state.", "r²SCAN can give a metal moments that are too large, or that the real one lacks, and can choose the wrong order.", "r²SCAN's large moments on Mn made several metals' volumes over 5% too large in our tests."], "values": {"anisotropy_constant_MJ_per_m3": 1.0, "anisotropy_energy_meV_per_magnetic_atom": 0.27, "easy_axis": "b", "hard_axis": "c", "direction_is_clear_of_the_k_point_error": true, "anisotropy_field_T": 4.6, "magnetic_hardness_parameter": 2.05, "bound_on_the_energy_product_kJ_per_m3": 60, "spin_magnetisation_T": 0.55, "orbital_moments_μB": {"spins along b": {"Ti": -0.016, "Mn": 0.008, "Sn": -0.008}, "spins along a": {"Ti": -0.022, "Mn": 0.009, "Sn": 0.0}}}, "structure": {"cell": {"a": 4.047, "b": 13.606, "c": 3.134}, "sites": [["Ti", "4i", 0, 0.1366, 0], ["Mn", "4j", 0, 0.3051, 0.5], ["Sn", "2c", 0.5, 0, 0.5]], "relaxed_in": "r²SCAN", "starting_structure": "a guess, made by putting other elements into a known structure and scaling its cell"}, "ground_state": {"method": "r²SCAN", "program": "dft", "energy_above_hull_meV_per_atom": 166, "magnetic_order": "ferrimagnetic"}, "notes_on_the_results": {"notes": ["Spin–orbit coupling is added to the collinear state by second variation. In r²SCAN the spin moments within atomic spheres are Ti −0.98, Mn 3.22 μB. The magnetic atoms are taken to be those of Mn.", "The easiest direction is b. Spins along a cost 0.270 meV per magnetic atom more, and along c, the hardest, 0.357. The barrier between the first two is K = 1.00 MJ/m³, to within about 0.05 from the k-points and how they are summed.", "In meV per magnetic atom, the energy along a less that along b is made of +0.294 from spin–orbit coupling in second variation with smearing, +0.016 from removing the smearing and −0.040 from the dipolar fields between the atoms (without a sample's shape). Half the change in each element's spin–orbit energy is Ti +0.002, Mn +0.083, Sn +0.198. That splits what two elements cause together equally between them, and would add up to the first part if second order were exact.", "Orbital moments are means over a site's atoms, projected on orthogonalised (Löwdin) atomic orbitals, in second variation, and positive where parallel to the atom's spin.", "The dipolar part is summed over the spin density of the run without spin–orbit coupling. It leaves out each atom's field on itself, taking an atom to be all the points that lie nearest to it. With touching spheres as the atoms, it would be −0.038 meV per magnetic atom, in place of −0.040.", "In its projected form, r²SCAN sees the spin density only along the direction that is being tested, so a tilt of the spins away from that direction has no exchange field.", "The finest k-mesh has 3,840 points. The directions' energies are summed on it by tetrahedra, which have no smearing but converge more slowly with the k-mesh. The density, the spin and orbital moments and the elements' shares have a Gaussian smearing of 0.1 eV. The PAW data and the cutoff, of 528 eV, are the defaults of the DFT code.", "The remaining notes are on the crystal's structure and ground state.", "The search of magnetic orders also led to another form, with space group Cmmm and 17.34 Å³ per atom, which is 30 meV per atom lower, and which the energy above the hull doesn't count."]}, "run_times": {"this_property": ["r²SCAN single point (5 atoms, 480 k-points, spin-polarised): 14 s on 4 vCPUs (Intel Xeon).", "NumPy and SciPy, dipolar sum over the spin density: 2 s on 4 vCPUs (Intel Xeon).", "r²SCAN single point with force-theorem magnetic anisotropy, continued from the converged state (5 atoms, 480 k-points, 3,840-point k-mesh for the non-self-consistent bands, spin-polarised): 1.8 min on 4 vCPUs (Intel Xeon).", "Together these used 8.1 vCPU-minutes."]}}